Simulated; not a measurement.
{"material": "I4/mmm TaNi₂(110) on Fd-3m Ge(111)", "family": "metals on semiconductors and insulators", "design": {"substrate": "Ge", "film": "TaNi2", "fit": 1}, "method": "One abrupt interface between two stoichiometric slabs in vacuum, at 0 K, with the film strained to the substrate. Indices are on the axes of each space group's standard setting. Each crystal was relaxed beforehand in r²SCAN+rVV10 in VASP. The learned potential PET-MAD ranked its faces and endings, and with D3 chose the arrangement, and but for magnetic metals and some other magnets set the film's thinning and inner displacements and each slab's far face, which DFT holds as they are. r²SCAN+rVV10 in our DFT code (PAW, 480 eV, dipole correction) relaxed up to 6 Å on each side of the interface, and the same atoms of each slab alone, for up to three pairs of endings. The values are those of the pair with the highest work of separation less the cost of its two cuts, which is the potential's less what the bare slabs gain in DFT. Band edges are those of the unstrained bulk crystals in HSE06, plus any spin–orbit shift from r²SCAN in VASP, lined up by the atoms' potentials in each slab's middle, and followed to the interface along any field there.", "check_against_measurements": {"summary": "The barriers were compared with published measurements on 249 pairs, whatever face was measured and with a pair's two barriers related by its measured gap, and were 0.45 eV off for electrons and 0.53 for holes (root mean square), with the largest misses on wide gaps. Their differences between two substrates under one metal beat predicting none, though for electrons only narrowly without the gaps of over 5 eV, but those between two metals on one substrate didn't: they were 0.44 eV off against 0.38, though 70% of those measured at 0.2 eV or more had the right sign. The works were compared with those of 62 pairs, mostly from liquid drops on ceramics or glass and then raised by 28% (the median by which the solid metals' calculated surface energies exceed their liquids' measured surface tensions), and were 0.76 J/m² too high on average, most of all on nitrides, SiC and diamond, and their differences were worse than predicting none (1.04 against 0.54 J/m²). The dipole is unchecked. Where two metals' barriers were calculated to differ by 0.65 eV or more, the measured difference was typically a third of that, so a ranking of metals is the calculation's, and may not hold in real contacts. The 25 electron barriers that were calculated at 0.6 eV or less, with 1.5 eV or more for holes, were 0.5 eV too low on average. About a fifth of the library was added after this comparison: most of its magnets, ordered alloys and semimetals, every crystal of over 24 atoms, and those with Pr, Nd or a noble gas. Eleven electron barriers with those metals, seven of them Cr's, were then 0.77 eV off, or 0.43 without Cr on BN, which was 2.2 eV too low. Three more were stopped unfinished.", "properties": {"electron barrier": {"bar": "missed, with an error in a change of substrate of 0.63 eV, against a bar of 0.40 and 1.31 for predicting no change", "least_change_taken_as_resolved": "0.65 eV"}, "hole barrier": {"bar": "missed, with an error in a change of substrate of 0.80 eV, against a bar of 0.40 and 1.71 for predicting no change", "least_change_taken_as_resolved": "0.8 eV"}}, "failed": {"a barrier's change between two metals on one substrate": "an error of 0.44 eV, against a bar of 0.40 and 0.38 for predicting no change", "work of separation": "an error in a change of 1.04 J/m², against a bar of 0.45 and 0.54 for predicting no change"}}, "known_limit": "Against measurements of liquid metals on crystals with a gap, this method's works of separation did worse than predicting no change. They are those of ideal, clean faces, and can be many times the measured ones, above all on diamond, SiC and nitrides. Our DFT code often warns that a k-mesh, which is shifted off Γ, lacks the crystal's symmetry. For 107 bulk crystals with that warning, the HSE06 gaps were within 0.1 eV of VASP's. Its effect on the slabs is untested.", "warnings": ["Nothing tests how far the two crystals would react in time, or whether this interface could be grown. Other faces, endings or oxygen contents can give very different values."], "caution": "Some of these results are doubtful; see the notes after them.", "substrate": {"formula": "Ge", "space_group": "Fd-3m", "lattice_lengths_A": [5.658, 5.658, 5.658], "face": "(111)", "cells_in_the_ending": 1, "outer_planes_before_relaxing": "Ge, Ge at 0.8 Å", "hse06_gap_eV": 0.67, "r2scan_rvv10_gap_without_spin_orbit_coupling_eV": 0.44, "spin_orbit_coupling_included": true, "bare_ionisation_energy_eV": 4.84, "bare_electron_affinity_eV": 4.17}, "film": {"formula": "TaNi2", "space_group": "I4/mmm", "lattice_lengths_A": [3.135, 3.135, 7.807], "face": "(110)", "cells_in_the_ending": 1, "outer_planes_before_relaxing": "TaNi₂, TaNi₂ at 2.2 Å", "on_the_relaxed_bare_face": "each element's outermost atom lies at a depth of 0.0 Å for Ta and 0.1 Å for Ni", "note": "The lattice lengths are the unstrained crystal's, and the bare levels the strained film's.", "bare_work_function_eV": 4.81}, "fit": "3 cells of TaNi₂(110) on 4 of Ge(111), with [3-31] along [10-1], in 55.4 Å² and 114 atoms; the film is strained by +4.2% and +2.5% in the plane and −1.7% along its normal", "values": {"electron_barrier_eV": 0.63, "hole_barrier_eV": 0.05, "work_of_separation_J_per_m2": 2.89, "shortest_distance_across_A": 2.35, "interface_dipole_eV": 0.01}, "standard_errors": {}, "definitions": {"electron_barrier_eV": "The substrate's conduction edge less the Fermi level.", "hole_barrier_eV": "The Fermi level less the substrate's valence edge.", "work_of_separation_J_per_m2": "The energy to part the interface into two relaxed slabs, with the film still strained.", "shortest_distance_across_A": "The shortest distance between an atom of the substrate and one of the film.", "interface_dipole_eV": "How far joining raises the film's levels against the substrate's, from where a common vacuum level puts them."}, "search": ["the learned potential PET-MAD, with D3's dispersion, relaxed 32 placings, and has a work of separation of 3.00 J/m² for this one", "Ge ends, before relaxing and in one cell of its face, in Ge, Ge at 0.8 Å", "TaNi₂ ends, before relaxing and in one cell of its face, in TaNi₂, TaNi₂ at 2.2 Å", "the far face of Ge, away from the interface, is capped with hydrogen, which the count of atoms includes"], "other_endings": [], "bonding": "shortest distance across 2.35 Å (Ni–Ge, the film's atom first); contacts within 1.17 times their covalent radii and 0.7 Å of both atoms' shortest: Ni–Ge 16.2 per nm² at 2.35–2.79 Å, Ta–Ge 12.6 per nm² at 2.54–3.15 Å", "structure": {"cell_A": [[8.002, 0.0, 0.0], [-4.001, 6.93, 0.0], [0.0, 0.0, 48.0]], "symbols": "Ge Ge Ge Ge Ge Ge Ge Ge Ge Ge Ge Ge Ge Ge H Ge Ge Ge Ge Ge Ge Ge Ge Ge Ge Ge Ge Ge Ge H Ge Ge Ge Ge Ge Ge Ge Ge Ge Ge Ge Ge Ge Ge H Ge Ge Ge Ge Ge Ge Ge Ge Ge Ge Ge Ge Ge Ge H Ta Ni Ni Ta Ni Ni Ta Ni Ni Ta Ni Ni Ta Ni Ni Ta Ni Ni Ta Ni Ni Ta Ni Ni Ta Ni Ni Ta Ni Ni Ta Ni Ni Ta Ni Ni Ta Ni Ni Ta Ni Ni Ta Ni Ni Ta Ni Ni Ta Ni Ni Ta Ni Ni", "substrate_atoms": 60, "positions_from_the_learned_potential_A": [[2.01, 1.16, 8.14], [0.01, 2.31, 8.92], [0.01, 2.31, 11.36], [0.01, 0.0, 12.18], [0.0, 0.0, 14.63], [2.0, 1.15, 15.45], [2.0, 1.15, 17.9], [0.0, 2.31, 18.72], [0.0, 2.31, 21.17], [0.0, 0.0, 21.98], [0.05, 0.04, 24.45], [1.93, 1.19, 25.59], [1.9, 1.25, 28.48], [-0.5, 2.5, 28.55], [2.01, 1.16, 6.6], [0.01, 4.62, 8.14], [-1.99, 5.78, 8.92], [-1.99, 5.78, 11.36], [-1.99, 3.47, 12.18], [-2.0, 3.46, 14.63], [-0.0, 4.62, 15.45], [-0.0, 4.62, 17.9], [-2.0, 5.77, 18.72], [-2.0, 5.77, 21.17], [-2.0, 3.46, 21.98], [-1.97, 3.45, 24.43], [0.02, 4.68, 25.15], [0.16, 4.65, 27.58], [-1.79, 5.68, 28.66], [0.01, 4.62, 6.6], [6.01, 1.16, 8.14], [4.01, 2.31, 8.92], [4.01, 2.31, 11.36], [4.01, 0.0, 12.18], [4.0, 0.0, 14.63], [6.0, 1.15, 15.45], [6.0, 1.15, 17.9], [4.0, 2.31, 18.72], [4.0, 2.31, 21.17], [4.0, 0.0, 21.98], [3.86, 0.07, 24.42], [5.95, 1.09, 25.11], [5.97, 0.93, 27.53], [4.21, 2.25, 28.63], [6.01, 1.16, 6.6], [4.01, 4.62, 8.14], [2.01, 5.78, 8.92], [2.01, 5.78, 11.36], [2.01, 3.47, 12.18], [2.0, 3.46, 14.63], [4.0, 4.62, 15.45], [4.0, 4.62, 17.9], [2.0, 5.77, 18.72], [2.0, 5.77, 21.17], [2.0, 3.46, 21.98], [1.99, 3.41, 24.46], [4.02, 4.62, 25.2], [4.18, 4.55, 27.66], [2.2, 5.63, 28.68], [4.01, 4.62, 6.6], [6.7, 1.11, 41.4], [5.36, 3.45, 41.37], [4.06, 1.08, 41.38], [0.7, 6.88, 39.3], [3.35, 2.28, 39.31], [6.05, 2.24, 39.3], [6.71, 1.11, 37.12], [5.37, 3.42, 37.12], [4.05, 1.11, 37.12], [0.57, 6.81, 34.97], [3.13, 2.12, 34.97], [5.79, 2.14, 34.94], [6.68, 1.12, 32.81], [5.45, 3.48, 32.71], [4.16, 1.17, 32.8], [0.55, 6.8, 30.67], [3.12, 2.09, 30.71], [5.83, 2.15, 30.57], [2.7, 3.42, 41.4], [1.36, 5.76, 41.37], [0.06, 3.39, 41.38], [0.7, 2.26, 39.3], [-0.66, 4.59, 39.31], [2.04, 4.55, 39.3], [2.71, 3.42, 37.12], [1.37, 5.73, 37.12], [0.05, 3.42, 37.12], [0.58, 2.19, 34.97], [-0.87, 4.43, 34.98], [1.79, 4.44, 34.97], [2.73, 3.44, 32.84], [1.47, 5.82, 32.81], [0.16, 3.52, 32.84], [0.58, 2.14, 30.81], [-0.89, 4.43, 30.68], [1.77, 4.43, 30.76], [-1.3, 5.73, 41.4], [1.36, 1.14, 41.37], [4.06, 5.7, 41.38], [4.7, 4.57, 39.3], [3.35, 6.9, 39.31], [-1.96, 6.86, 39.3], [-1.29, 5.73, 37.12], [1.37, 1.11, 37.12], [4.05, 5.73, 37.12], [4.59, 4.5, 34.95], [3.14, 6.74, 34.94], [-2.21, 6.73, 34.98], [-1.29, 5.7, 32.82], [1.55, 1.16, 32.88], [4.17, 5.79, 32.75], [4.47, 4.46, 30.54], [3.12, 6.76, 30.71], [-2.22, 6.77, 30.71]], "relaxed_positions_A": [[2.01, 1.16, 8.14], [0.01, 2.31, 8.92], [0.01, 2.31, 11.36], [0.01, 0.0, 12.18], [0.0, 0.0, 14.63], [2.0, 1.15, 15.45], [2.0, 1.15, 17.9], [0.0, 2.31, 18.72], [0.0, 2.31, 21.17], [0.0, 0.0, 21.98], [0.04, 0.03, 24.44], [1.92, 1.2, 25.56], [1.95, 1.25, 28.38], [-0.47, 2.55, 28.55], [2.01, 1.16, 6.6], [0.01, 4.62, 8.14], [-1.99, 5.78, 8.92], [-1.99, 5.78, 11.36], [-1.99, 3.47, 12.18], [-2.0, 3.46, 14.63], [0.0, 4.62, 15.45], [0.0, 4.62, 17.9], [-2.0, 5.77, 18.72], [-2.0, 5.77, 21.17], [-2.0, 3.46, 21.98], [-1.96, 3.45, 24.43], [0.03, 4.69, 25.13], [0.17, 4.67, 27.55], [-1.79, 5.7, 28.67], [0.01, 4.62, 6.6], [6.01, 1.16, 8.14], [4.01, 2.31, 8.92], [4.01, 2.31, 11.36], [4.01, 0.0, 12.18], [4.0, 0.0, 14.63], [6.0, 1.15, 15.45], [6.0, 1.15, 17.9], [4.0, 2.31, 18.72], [4.0, 2.31, 21.17], [4.0, 0.0, 21.98], [3.87, 0.08, 24.43], [5.96, 1.11, 25.12], [6.02, 0.96, 27.54], [4.23, 2.27, 28.63], [6.01, 1.16, 6.6], [4.01, 4.62, 8.14], [2.01, 5.78, 8.92], [2.01, 5.78, 11.36], [2.01, 3.47, 12.18], [2.0, 3.46, 14.63], [4.0, 4.62, 15.45], [4.0, 4.62, 17.9], [2.0, 5.77, 18.72], [2.0, 5.77, 21.17], [2.0, 3.46, 21.98], [2.01, 3.42, 24.46], [4.03, 4.62, 25.18], [4.18, 4.56, 27.64], [2.21, 5.63, 28.67], [4.01, 4.62, 6.6], [6.64, 1.09, 41.42], [5.29, 3.42, 41.39], [3.99, 1.06, 41.39], [0.63, 6.86, 39.32], [3.28, 2.26, 39.32], [5.98, 2.21, 39.32], [6.64, 1.09, 37.14], [5.3, 3.4, 37.14], [3.99, 1.08, 37.14], [0.56, 6.81, 34.98], [3.14, 2.14, 34.99], [5.79, 2.15, 34.96], [6.65, 1.11, 32.82], [5.39, 3.46, 32.7], [4.09, 1.11, 32.81], [0.57, 6.81, 30.67], [3.15, 2.13, 30.73], [5.84, 2.14, 30.59], [2.64, 3.4, 41.42], [1.29, 5.73, 41.39], [-0.01, 3.37, 41.39], [0.63, 2.24, 39.32], [-0.72, 4.57, 39.32], [1.98, 4.52, 39.32], [2.64, 3.4, 37.14], [1.3, 5.71, 37.14], [-0.02, 3.39, 37.14], [0.56, 2.19, 34.99], [-0.87, 4.45, 34.98], [1.79, 4.45, 34.98], [2.69, 3.43, 32.86], [1.42, 5.81, 32.81], [0.1, 3.48, 32.83], [0.61, 2.14, 30.81], [-0.88, 4.44, 30.67], [1.8, 4.46, 30.79], [-1.36, 5.71, 41.42], [1.29, 1.11, 41.39], [3.99, 5.68, 41.39], [4.63, 4.55, 39.32], [3.28, 6.88, 39.32], [-2.02, 6.83, 39.32], [-1.36, 5.71, 37.14], [1.3, 1.09, 37.14], [3.99, 5.7, 37.14], [4.57, 4.51, 34.97], [3.15, 6.76, 34.96], [-2.19, 6.74, 34.99], [-1.34, 5.69, 32.81], [1.48, 1.14, 32.88], [4.11, 5.75, 32.76], [4.45, 4.46, 30.55], [3.13, 6.77, 30.76], [-2.19, 6.77, 30.72]], "largest_force_eV_per_A": 0.026}, "notes_on_the_results": {"warnings": ["Alone, the slab of Ge has states deep in its gap, as a face that isn't fully reconstructed does. Its bare levels, the dipole and the work may therefore be far from a real surface's, and so may the line-up where the crystals hardly bond."]}, "run_times": ["structure search with the learned potential PET-MAD and D3 (114 atoms): 166 s on 16 vCPUs (Intel Xeon).", "r²SCAN+rVV10 potentials and edges of a bulk crystal in our DFT code (2 atoms): 3 s on 16 vCPUs (AMD EPYC).", "HSE06 band edges of a bulk crystal in our DFT code (2 atoms): 4 s on 16 vCPUs (AMD EPYC).", "r²SCAN+rVV10 relaxation of a slab in our DFT code, 3 runs (54 to 114 atoms): 71 to 298 s each on 16 vCPUs (AMD EPYC, Intel Xeon).", "r²SCAN+rVV10 single point of a slab in our DFT code (114 atoms): 187 s on 60 vCPUs (AMD EPYC).", "r²SCAN+rVV10 single point of a slab in our DFT code, 2 runs (54 to 60 atoms): 106 to 413 s each on 16 vCPUs (AMD EPYC, Intel Xeon)."]}